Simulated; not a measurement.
{"formula": "NbGa2", "space_group": "Pnma", "property": "orbital make-up of the electronic states", "method": {"name": "r²SCAN, with Löwdin's projections of the states", "program": "our DFT code", "known_error": "In our tests on 61 crystals, our DFT code and VASP agreed within 0.05 eV on a centre and 1 point on a share nine times in ten, but another choice of orbitals often changes a share by 10 to 60% of itself, and typically moves a centre by 0.1 eV, or by 0.3 for an early metal's d and 0.7 for a metal's p."}, "notes": ["Our DFT code projects the states on free atoms' orbitals, made orthogonal by Löwdin's method, and our own script averages over energy, so counts and shares are approximate.", "A shell's centre is the mean energy of the middle 80% of its filled states, over all its element's atoms, and its marks are the means around their 10% and 90% points. Its count includes its share of the bonds, so a formally empty shell has one too.", "Energies are from the Fermi level, and states are counted down to −17 eV. A shell may have gaps between its marks, so its centre is a mean and needn't be a level. Weight in a distant band can pull a mark far out, and the centre too.", "Densities of states are of both spins, and are converged to about 5%, except beside narrow peaks and in dips. Those at the Fermi level are averaged over about 0.1 eV, so beside a steep edge they take in its tail.", "The rest of the states lies in shells that aren't named, such as most elements' outer s, or in no orbital, as between the atoms. Most metals' empty p shells aren't projected on, so their neighbours' counts and shares take in part of that weight."], "caution": "The crystal's structure or ground state is in some doubt; see the notes after the results.", "structure": {"cell": {"a": 5.531, "b": 3.846, "c": 9.059}, "sites": [["Nb", "4c", 0.1272, 0.25, 0.1179], ["Ga", "4c", 0.1278, 0.25, 0.4437], ["Ga", "4c", 0.1557, 0.25, 0.7798]], "relaxed_in": "r²SCAN", "starting_structure": "a guess, made by putting other elements into another crystal's structure, and relaxing or resizing it with learned potentials"}, "values": {"filled_shells": {"Nb 4d": {"electrons_per_atom": 4.5, "centre_eV": -2.47, "lower_mark_eV": -6.2, "upper_mark_eV": -0.7}, "Ga 4s": {"electrons_per_atom": 1.0, "centre_eV": -7.03, "lower_mark_eV": -10.2, "upper_mark_eV": -3.2}, "Ga 4p": {"electrons_per_atom": 2.0, "centre_eV": -3.9, "lower_mark_eV": -8.7, "upper_mark_eV": -1.5}}, "states_at_the_fermi_level_per_eV_per_atom": 0.33, "mean_states_per_eV_per_atom_in_ranges_from_the_fermi_level": {"−1.5 to 0 eV": 0.35, "−0.3 to 0 eV": 0.26, "0 to 0.3 eV": 0.29, "0 to 1.5 eV": 0.47}, "shares_at_the_fermi_level_percent": {"Nb 4d": 79, "Ga 4p": 17, "Ga 4s": 2, "the rest": 3}, "states_at_the_fermi_level_per_eV_per_atom_of_its_element": {"Nb 4d": 0.77, "Ga 4s": 0.01, "Ga 4p": 0.082}}, "ground_state": {"method": "r²SCAN", "program": "our DFT code", "energy_above_hull_meV_per_atom": 0, "magnetic_order": "none"}, "notes_on_the_results": {"notes": ["Within 1.5 eV of the Fermi level the density of states, per eV and atom and averaged over about 0.1 eV, is highest (0.70) at +1.35 eV. Within 1.5 eV of the Fermi level it is lowest (0.25) at −0.20 eV.", "The remaining notes are on the crystal's structure and ground state.", "Learned potentials relaxed some other structures of this formula and put them higher, and DFT didn't calculate them, so one may still be lower."]}, "run_times": {"this_property": ["Our DFT code, r²SCAN single point with density of states (12 atoms, 252 k-points, 1,632-point k-mesh for the density of states): 35 s on 16 vCPUs (AMD EPYC)."]}}